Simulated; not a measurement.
{"series": "Local modes of F_i–O_i(+1) across hosts", "what_changes": "the host", "about": "These values are gathered from the members' own records, and the series may have further members that aren't given here. A pair of members is compared in the methods that have both. The methods disagree on it if two put it in opposite orders, each by more than any stated margin, and it's otherwise too close to tell if one is within that margin. Signs are counted likewise. A percentage is null where the mean size is within the margin. Agreement between methods doesn't show that they're right.", "quantities": [{"quantity": "the harmonic wavenumber of the highest local vibrational mode of the defect's light atoms and their neighbours, in cm⁻¹", "methods_and_checks": ["Plane-wave PAW DFT in VASP, by finite displacements, in cells of 64 to 224 sites. Each method relaxes the defect itself, on one fixed lattice. A mode counts as local only outside the host's phonon bands, so a defect with none may still vibrate faster than one whose mode lies in a gap between them. Another method's value is for the mode that is highest in r²SCAN, though it may not be that method's own highest. It's r²SCAN's value times their ratio, which may be from a smaller cell or fewer k-points. A small v is a vacancy. For modes of heavier atoms, r²SCAN passed a check against 45 measured lines in semiconductors, with none in an oxide. It found no mode for one. Its harmonic values of the rest were 2.0% off on average and 9% at worst, and its changes between defects in one host were 8% off, with the right sign in 269 of the 270 that were over 3%. HSE06 was about 2% off, and PBEsol and RPBE 3 to 4% too low."], "members": [{"member": "4H-SiC", "note": "In r²SCAN it lies 23% above the host's phonon bands. The light atom with the largest share is O (44%), which is nearest to C at 1.39 Å and Si at 1.73 Å.", "r²SCAN": 1172.0, "HSE06": 1220.0, "PBEsol": 1155.0, "RPBE": 1145.0}, {"member": "SiGe, ordered as zinc blende (the real alloy is random)", "note": "In r²SCAN it lies 134% above the host's phonon bands. The light atom with the largest share is O (71%), which is nearest to Si at 1.61 Å and Ge at 1.84 Å.", "r²SCAN": 973.0, "HSE06": 989.0, "PBEsol": 921.0, "RPBE": 916.0}, {"member": "germanium", "note": "In r²SCAN it lies 159% above the host's phonon bands. The light atom with the largest share is O (89%), which is nearest to Ge at 1.76 Å and Ge at 1.82 Å.", "r²SCAN": 768.0, "HSE06": 792.0, "PBEsol": 712.0, "RPBE": 690.0}, {"member": "silicon", "note": "In r²SCAN it lies 103% above the host's phonon bands. The light atom with the largest share is O (78%), which is nearest to Si at 1.61 Å and Si at 1.66 Å.", "r²SCAN": 1055.0, "HSE06": 1073.0, "PBEsol": 991.0, "RPBE": 992.0}], "agreement": {"margin": 10.0, "all methods": {"on_each_member's_sign": {"agree": 4, "disagree": 0}, "on_each_pair's_order": {"agree": 6, "disagree": 0}}, "HSE06 against r²SCAN": {"on_each_member's_sign": {"agree": 4, "disagree": 0}, "on_each_pair's_order": {"agree": 6, "disagree": 0}, "mean_difference": 26.5, "mean_absolute_difference_as_percent_of_the_mean_size": 2.7, "mean_absolute_difference_in_changes_between_members_as_percent_of_their_mean_size": 7.9}, "PBEsol against r²SCAN": {"on_each_member's_sign": {"agree": 4, "disagree": 0}, "on_each_pair's_order": {"agree": 6, "disagree": 0}, "mean_difference": -47.2, "mean_absolute_difference_as_percent_of_the_mean_size": 4.8, "mean_absolute_difference_in_changes_between_members_as_percent_of_their_mean_size": 11.2}, "RPBE against r²SCAN": {"on_each_member's_sign": {"agree": 4, "disagree": 0}, "on_each_pair's_order": {"agree": 6, "disagree": 0}, "mean_difference": -56.2, "mean_absolute_difference_as_percent_of_the_mean_size": 5.7, "mean_absolute_difference_in_changes_between_members_as_percent_of_their_mean_size": 12.3}}}]}